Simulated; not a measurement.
{"formula": "Ca2Ni2Ge2N", "space_group": "C2/m", "property": "Bader charges", "method": {"name": "r²SCAN, with Bader's analysis of the density", "program": "our DFT code", "known_error": "In our tests on over 100 crystals, our DFT code's and VASP's mean charges of an element differed by 0.01 e in the median, and by about 0.3 e at most, in perchlorates, where our DFT code's match a calculation with all the electrons."}, "notes": ["A Bader charge is not an oxidation state: in a salt it's usually smaller, and in an alloy it also counts how the atoms share the space.", "Our own script averages the atoms' charges, and gives any maximum of the density on a bond between two like atoms of a non-metal or metalloid to those atoms.", "Electrons between the atoms, as in an electride, count as an atom's unless the density has a maximum there."], "structure": {"cell": {"a": 11.234, "b": 3.896, "c": 6.963, "beta": 131.14}, "sites": [["Ca", "4i", 0.4394, 0, 0.7175], ["Ni", "4i", 0.1939, 0, 0.0982], ["Ge", "4i", 0.1559, 0, 0.7136], ["N", "2a", 0, 0, 0]], "relaxed_in": "r²SCAN", "starting_structure": "a guess, made by putting other elements into a structure that a learned potential had relaxed, and scaling its cell"}, "values": {"mean_charges_e": {"Ca": 1.4, "Ni": -0.1, "Ge": -0.57, "N": -1.47}, "mean_basin_volumes_Å3": {"Ca": 13.1, "Ni": 14.6, "Ge": 22.7, "N": 13.9}}, "ground_state": {"method": "r²SCAN", "program": "our DFT code", "energy_above_hull_meV_per_atom": 78, "magnetic_order": "none"}, "run_times": {"this_property": ["Our DFT code, r²SCAN single point with Bader charges (7 atoms, 756 k-points): 37 s on 4 vCPUs (AMD EPYC)."]}}